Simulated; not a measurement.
{"formula": "CaAlGe", "space_group": "P-6m2", "property": "Bader charges", "method": {"name": "r²SCAN, with Bader's analysis of the density", "program": "our DFT code", "known_error": "In our tests on over 100 crystals, our DFT code's and VASP's mean charges of an element differed by 0.01 e in the median, and by about 0.3 e at most, in perchlorates, where our DFT code's match a calculation with all the electrons."}, "notes": ["Sites are numbered by element in the order of the structure's list, and are given only where an element's atoms differ by 0.05 e or more.", "A Bader charge is not an oxidation state: in a salt it's usually smaller, and in an alloy it also counts how the atoms share the space.", "Our own script averages the atoms' charges, and gives any maximum of the density on a bond between two like atoms of a non-metal or metalloid to those atoms.", "Electrons between the atoms, as in an electride, count as an atom's unless the density has a maximum there."], "caution": "The crystal's structure or ground state is in some doubt; see the notes after the results.", "structure": {"cell": {"a": 4.227, "c": 21.972}, "sites": [["Ca", "1a", 0, 0, 0], ["Ca", "2g", 0, 0, 0.1982], ["Ca", "2g", 0, 0, 0.4014], ["Al", "1d", "1/3", "2/3", 0.5], ["Al", "2h", "1/3", "2/3", 0.3127], ["Al", "2i", "2/3", "1/3", 0.082], ["Ge", "1f", "2/3", "1/3", 0.5], ["Ge", "2h", "1/3", "2/3", 0.1083], ["Ge", "2i", "2/3", "1/3", 0.2884]], "relaxed_in": "r²SCAN", "starting_structure": "a guess, made by putting other elements into another crystal's structure, and relaxing or resizing it with learned potentials"}, "values": {"mean_charges_e": {"Ca": 1.36, "Al": 1.04, "Ge": -2.39}, "charges_of_unlike_sites_e": {"Ca1": 1.3, "Ca2": 1.4, "Ca3": 1.34, "Al1": 1.24, "Al2": 0.94, "Al3": 1.03, "Ge1": -2.52, "Ge2": -2.37, "Ge3": -2.35}, "mean_basin_volumes_Å3": {"Ca": 14.7, "Al": 15.0, "Ge": 38.3}}, "ground_state": {"method": "r²SCAN", "program": "our DFT code", "energy_above_hull_meV_per_atom": 26, "magnetic_order": "none"}, "notes_on_the_results": {"notes": ["The remaining notes are on the crystal's structure and ground state.", "Another structure of this formula, one built by analogy with a form of CaGaGe, in space group P6_3/mmc, lies 7 meV per atom below the crystal."]}, "run_times": {"this_property": ["Our DFT code, r²SCAN single point with Bader charges (15 atoms, 432 k-points): 25 s on 16 vCPUs (Intel Xeon)."]}}